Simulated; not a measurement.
{"material": "I-42d AgAlSe₂(101) on P3₁21 Se(10-10)", "family": "junctions of semiconductors and insulators", "design": {"substrate": "Se", "film": "AgAlSe2", "fit": 1}, "method": "One abrupt interface between two stoichiometric slabs in vacuum, at 0 K, with the film strained to the substrate. Indices are on the axes of each space group's standard setting. Each crystal was relaxed beforehand in r²SCAN+rVV10 in VASP. The learned potential PET-MAD ranked its faces and endings, and with D3 chose the arrangement, and but for magnetic metals and some other magnets set the film's thinning and inner displacements and each slab's far face, which DFT holds as they are. r²SCAN+rVV10 in our DFT code (PAW, 480 eV, dipole correction) relaxed up to 6 Å on each side of the interface, and the same atoms of each slab alone, for up to three pairs of endings. The values are those of the pair with the highest work of separation less the cost of its two cuts, which is the potential's less what the bare slabs gain in DFT. Band edges are those of the unstrained bulk crystals in HSE06, plus any spin–orbit shift from r²SCAN in VASP, lined up by the atoms' potentials in each slab's middle, and followed to the interface along any field there.", "check_against_measurements": {"summary": "The valence offsets were compared with published measurements on 103 pairs, whatever face was measured, and the conduction offsets on 40, many of them derived from measured gaps. They were 0.91 and 0.93 eV off (root mean square). Half of the valence offsets were within 0.38 eV, but 19 missed by over 1 eV, and the worst by 3.9 eV. Sorted afterwards, those with a face that is said to be made neutral by a partly filled plane, or with a warning of a field, did no better than predicting no change, and those with a gap of over 6 eV were about 1.2 eV off. The work and the dipole are unchecked. About a fifth of the library was added after this comparison: most of its magnets, ordered alloys and semimetals, every crystal of over 24 atoms, and those with Pr, Nd or a noble gas.", "properties": {"valence offset": {"bar": "missed, with a mean error in a change of 0.92 eV, against a bar of 0.35 and 1.76 for predicting no change", "least_change_taken_as_resolved": "0.95 eV"}, "conduction offset": {"bar": "missed, with a mean error in a change of 0.70 eV, against a bar of 0.35 and 1.42 for predicting no change", "least_change_taken_as_resolved": "0.95 eV"}}}, "known_limit": "Our DFT code often warns that a k-mesh, which is shifted off Γ, lacks the crystal's symmetry. For 107 bulk crystals with that warning, the HSE06 gaps were within 0.1 eV of VASP's. Its effect on the slabs is untested.", "warnings": ["Nothing tests how far the two crystals would react in time, or whether this interface could be grown. Other faces, endings or oxygen contents can give very different values."], "caution": "Some of these results are doubtful; see the notes after them.", "substrate": {"formula": "Se", "space_group": "P3_121", "lattice_lengths_A": [4.312, 4.312, 5.031], "face": "(10-10)", "cells_in_the_ending": 1, "outer_planes_before_relaxing": "Se, Se at 0.9 Å, Se at 1.7 Å", "hse06_gap_eV": 1.57, "r2scan_rvv10_gap_without_spin_orbit_coupling_eV": 1.09, "spin_orbit_coupling_included": true, "bare_ionisation_energy_eV": 5.42, "bare_electron_affinity_eV": 3.84}, "film": {"formula": "AgAlSe2", "space_group": "I-42d", "lattice_lengths_A": [5.976, 5.976, 10.875], "face": "(101)", "cells_in_the_ending": 1, "outer_planes_before_relaxing": "Ag, Se at 0.7 Å, Ag at 1.3 Å, Se at 2.2 Å", "on_the_relaxed_bare_face": "each element's outermost atom lies at a depth of 0.0 Å for Se, 0.6 Å for Ag and 2.2 Å for Al", "note": "The lattice lengths are the unstrained crystal's, and the bare levels the strained film's.", "hse06_gap_eV": 2.31, "r2scan_rvv10_gap_without_spin_orbit_coupling_eV": 1.78, "spin_orbit_coupling_included": true, "bare_ionisation_energy_eV": 6.18, "bare_electron_affinity_eV": 3.87}, "fit": "3 cells of AgAlSe₂(101) on 5 of Se(10-10), with [11-1] along [1-21-3], in 108.5 Å² and 186 atoms; the film is strained by +1.4% and −3.8% in the plane and +1.1% along its normal", "values": {"valence_offset_eV": -0.28, "conduction_offset_eV": 0.46, "work_of_separation_J_per_m2": 0.29, "shortest_distance_across_A": 2.68, "interface_dipole_eV": 0.48, "alignment": "straddling (type I), with the lower conduction edge in Se and the higher valence edge in Se"}, "standard_errors": {}, "definitions": {"valence_offset_eV": "The film's valence edge less the substrate's.", "conduction_offset_eV": "The film's conduction edge less the substrate's.", "work_of_separation_J_per_m2": "The energy to part the interface into two relaxed slabs, with the film still strained.", "shortest_distance_across_A": "The shortest distance between an atom of the substrate and one of the film.", "interface_dipole_eV": "How far joining raises the film's levels against the substrate's, from where a common vacuum level puts them."}, "search": ["the learned potential PET-MAD, with D3's dispersion, relaxed 32 placings of 2 pairs of endings, and has a work of separation of 0.31 J/m² for this one", "Se ends, before relaxing and in one cell of its face, in Se, Se at 0.9 Å, Se at 1.7 Å", "AgAlSe₂ ends, before relaxing and in one cell of its face, in Ag, Se at 0.7 Å, Ag at 1.3 Å, Se at 2.2 Å"], "other_endings": ["in the same DFT with AgAlSe₂ ending in Se, Al at 0.5 Å, Se at 1.1 Å, Al at 1.8 Å, which ranks 0.15 J/m² behind: valence offset −0.11 eV, conduction offset +0.63 eV, dipole +0.83 eV and work of separation 0.18 J/m², with a bare ionisation energy of 6.35 eV for AgAlSe₂ and Al–Se nearest across (its joined cell's furthest atom, of Se, moved 1.30 Å; less sure, for a field in a slab and a rearranged joined cell)"], "bonding": "shortest distance across 2.68 Å (Ag–Se, the film's atom first); contacts within 1.17 times their covalent radii and 0.7 Å of both atoms' shortest: Ag–Se 2.8 per nm² at 2.68–2.93 Å", "structure": {"cell_A": [[4.312, 5.031, 0.0], [-12.936, 10.062, 0.0], [0.0, 0.0, 56.0]], "symbols": "Se Se Se Se Se Se Se Se Se Se Se Se Se Se Se Se Se Se Se Se Se Se Se Se Se Se Se Se Se Se Se Se Se Se Se Se Se Se Se Se Se Se Se Se Se Se Se Se Se Se Se Se Se Se Se Se Se Se Se Se Se Se Se Se Se Se Se Se Se Se Se Se Se Se Se Se Se Se Se Se Se Se Se Se Se Se Se Se Se Se Se Al Se Al Se Ag Se Ag Se Al Se Al Se Ag Se Ag Se Al Se Al Se Ag Se Ag Se Al Se Al Se Ag Se Ag Se Al Se Al Se Ag Se Ag Se Al Se Al Se Ag Se Ag Se Al Se Al Se Ag Se Ag Se Al Se Al Se Ag Se Ag Se Al Se Al Se Ag Se Ag Se Al Se Al Se Ag Se Ag Se Al Se Al Se Ag Se Ag Se Al Se Al Se Ag Se Ag", "substrate_atoms": 90, "positions_from_the_learned_potential_A": [[-6.02, 9.96, 6.7], [-7.44, 11.66, 7.47], [-10.32, 8.29, 8.39], [-8.17, 10.05, 10.57], [-5.29, 11.74, 11.42], [-8.13, 13.42, 12.27], [-5.98, 10.06, 14.3], [-7.45, 11.74, 15.15], [-10.29, 8.39, 16.0], [-8.13, 10.06, 18.04], [-5.29, 11.74, 18.89], [-8.13, 13.42, 19.74], [-5.98, 10.06, 21.77], [-7.46, 11.76, 22.56], [-10.35, 8.39, 23.46], [-8.09, 10.25, 25.46], [-4.8, 11.89, 26.85], [-8.18, 13.43, 27.34], [-1.71, 4.93, 6.7], [-3.13, 6.63, 7.47], [-1.69, 8.29, 8.39], [-3.86, 5.02, 10.57], [-0.98, 6.71, 11.42], [-3.82, 8.39, 12.27], [-1.66, 5.03, 14.3], [-3.14, 6.71, 15.15], [-1.66, 8.39, 16.0], [-3.82, 5.03, 18.04], [-0.98, 6.71, 18.89], [-3.82, 8.39, 19.74], [-1.66, 5.03, 21.77], [-3.12, 6.69, 22.68], [-1.7, 8.4, 23.49], [-3.73, 4.99, 25.87], [-0.99, 6.77, 26.7], [-3.87, 8.49, 27.37], [-6.02, 4.93, 6.7], [-7.44, 6.63, 7.47], [-6.0, 8.29, 8.39], [-3.86, 10.05, 10.57], [-5.29, 6.71, 11.42], [-8.13, 8.39, 12.27], [-5.98, 5.03, 14.3], [-7.45, 6.71, 15.15], [-5.98, 8.39, 16.0], [-3.82, 10.06, 18.04], [-5.29, 6.71, 18.89], [-8.13, 8.39, 19.74], [-5.98, 5.03, 21.77], [-7.42, 6.73, 22.6], [-5.98, 8.42, 23.47], [-3.73, 10.16, 25.61], [-5.2, 6.78, 26.35], [-7.54, 8.63, 27.08], [-10.33, 9.96, 6.7], [1.18, 1.6, 7.47], [2.62, 3.26, 8.39], [-12.48, 10.05, 10.57], [-9.61, 11.74, 11.42], [0.49, 3.35, 12.27], [-10.29, 10.06, 14.3], [1.17, 1.68, 15.15], [2.65, 3.35, 16.0], [-12.44, 10.06, 18.04], [-9.61, 11.74, 18.89], [0.49, 3.35, 19.74], [-10.29, 10.06, 21.77], [1.18, 1.68, 22.63], [2.61, 3.36, 23.47], [-12.59, 10.16, 25.7], [-9.61, 11.72, 26.53], [0.23, 3.39, 27.52], [2.6, 4.93, 6.7], [1.18, 6.63, 7.47], [-1.69, 3.26, 8.39], [0.46, 5.02, 10.57], [-0.98, 1.68, 11.42], [-3.82, 3.35, 12.27], [2.65, 5.03, 14.3], [1.17, 6.71, 15.15], [-1.66, 3.35, 16.0], [0.49, 5.03, 18.04], [-0.98, 1.68, 18.89], [-3.82, 3.35, 19.74], [2.65, 5.03, 21.77], [1.21, 6.71, 22.67], [-1.64, 3.36, 23.47], [0.44, 5.04, 25.82], [-1.14, 1.7, 26.56], [-3.92, 3.44, 27.66], [-0.36, 7.53, 49.3], [0.19, 5.6, 48.2], [-8.41, 12.17, 48.54], [-0.28, 1.79, 47.65], [2.21, 5.33, 47.04], [-9.59, 13.05, 46.39], [1.02, 1.89, 45.62], [0.77, 6.31, 45.07], [-8.32, 13.12, 44.09], [-0.11, 2.62, 43.66], [2.49, 6.15, 42.99], [3.33, 4.02, 42.32], [1.43, 2.69, 41.85], [1.07, 7.13, 41.01], [-1.11, 5.81, 40.33], [0.13, 3.55, 39.73], [-1.8, 2.01, 38.79], [3.53, 4.93, 38.36], [1.83, 3.43, 37.7], [-10.27, 11.36, 37.02], [-0.67, 6.68, 36.55], [0.41, 4.41, 35.71], [-8.96, 11.47, 35.03], [-0.63, 0.81, 34.5], [1.83, 4.26, 33.52], [-10.11, 12.22, 33.07], [-0.28, 7.35, 32.49], [0.58, 5.23, 31.73], [-8.58, 12.21, 31.25], [-2.05, 7.96, 30.71], [1.52, 5.64, 29.62], [-9.68, 13.86, 29.53], [-11.86, 10.89, 49.3], [-11.3, 8.95, 48.2], [-6.97, 5.46, 48.54], [-7.46, 10.17, 47.65], [-9.29, 8.69, 47.04], [-8.15, 6.34, 46.39], [-6.17, 10.28, 45.62], [-10.73, 9.67, 45.07], [-6.88, 6.41, 44.09], [-7.3, 11.0, 43.66], [-9.01, 9.51, 42.99], [-8.17, 7.38, 42.32], [-5.75, 11.08, 41.85], [-10.43, 10.48, 41.01], [-8.29, 14.19, 40.33], [-7.06, 11.93, 39.73], [-8.99, 10.4, 38.79], [-7.97, 8.28, 38.36], [-5.36, 11.81, 37.7], [-4.52, 9.68, 37.02], [-12.17, 10.03, 36.55], [-6.78, 12.79, 35.71], [-3.21, 9.79, 35.03], [-7.72, 9.19, 34.37], [-9.67, 7.59, 33.49], [-4.31, 10.53, 33.02], [-11.8, 10.64, 32.55], [-10.97, 8.54, 31.7], [-2.75, 10.51, 31.2], [-0.7, 1.33, 30.95], [-10.06, 8.96, 29.6], [-8.59, 6.89, 29.73], [-6.11, 9.21, 49.3], [-5.56, 7.28, 48.2], [-1.22, 3.79, 48.54], [-1.72, 8.5, 47.65], [-3.54, 7.01, 47.04], [-2.4, 4.67, 46.39], [-0.42, 8.6, 45.62], [-4.98, 7.99, 45.07], [-1.13, 4.74, 44.09], [-1.55, 9.33, 43.66], [-3.26, 7.83, 42.99], [-2.42, 5.7, 42.32], [-4.32, 4.37, 41.85], [-4.68, 8.81, 41.01], [-6.86, 7.48, 40.33], [-5.62, 5.22, 39.73], [-3.24, 8.72, 38.79], [-2.22, 6.6, 38.36], [-3.92, 5.11, 37.7], [-3.08, 2.98, 37.02], [-6.42, 8.35, 36.55], [-5.34, 6.08, 35.71], [-1.77, 3.08, 35.03], [-2.01, 7.53, 34.47], [-3.92, 5.95, 33.54], [-2.89, 3.86, 33.05], [-5.95, 8.94, 32.35], [-5.07, 6.79, 31.63], [-1.33, 3.89, 31.26], [-7.94, 9.59, 30.88], [-3.91, 6.58, 29.63], [-1.48, 5.5, 29.09]], "relaxed_positions_A": [[-6.02, 9.96, 6.7], [-7.44, 11.66, 7.47], [-10.32, 8.29, 8.39], [-8.17, 10.05, 10.57], [-5.29, 11.74, 11.42], [-8.13, 13.42, 12.27], [-5.98, 10.06, 14.3], [-7.45, 11.74, 15.15], [-10.29, 8.39, 16.0], [-8.13, 10.06, 18.04], [-5.29, 11.74, 18.89], [-8.13, 13.42, 19.74], [-5.98, 10.06, 21.77], [-7.47, 11.75, 22.56], [-10.33, 8.38, 23.47], [-8.1, 10.22, 25.44], [-4.8, 11.88, 26.82], [-8.17, 13.4, 27.31], [-1.71, 4.93, 6.7], [-3.13, 6.63, 7.47], [-1.69, 8.29, 8.39], [-3.86, 5.02, 10.57], [-0.98, 6.71, 11.42], [-3.82, 8.39, 12.27], [-1.66, 5.03, 14.3], [-3.14, 6.71, 15.15], [-1.66, 8.39, 16.0], [-3.82, 5.03, 18.04], [-0.98, 6.71, 18.89], [-3.82, 8.39, 19.74], [-1.66, 5.03, 21.77], [-3.14, 6.69, 22.67], [-1.69, 8.39, 23.5], [-3.74, 4.96, 25.81], [-1.0, 6.73, 26.69], [-3.88, 8.48, 27.32], [-6.02, 4.93, 6.7], [-7.44, 6.63, 7.47], [-6.0, 8.29, 8.39], [-3.86, 10.05, 10.57], [-5.29, 6.71, 11.42], [-8.13, 8.39, 12.27], [-5.98, 5.03, 14.3], [-7.45, 6.71, 15.15], [-5.98, 8.39, 16.0], [-3.82, 10.06, 18.04], [-5.29, 6.71, 18.89], [-8.13, 8.39, 19.74], [-5.98, 5.03, 21.77], [-7.42, 6.73, 22.6], [-5.96, 8.41, 23.49], [-3.71, 10.17, 25.53], [-5.22, 6.75, 26.31], [-7.54, 8.61, 27.06], [-10.33, 9.96, 6.7], [1.18, 1.6, 7.47], [2.62, 3.26, 8.39], [-12.48, 10.05, 10.57], [-9.61, 11.74, 11.42], [0.49, 3.35, 12.27], [-10.29, 10.06, 14.3], [1.17, 1.68, 15.15], [2.65, 3.35, 16.0], [-12.44, 10.06, 18.04], [-9.61, 11.74, 18.89], [0.49, 3.35, 19.74], [-10.29, 10.06, 21.77], [1.17, 1.68, 22.63], [2.62, 3.36, 23.49], [-12.56, 10.12, 25.65], [-9.64, 11.7, 26.5], [0.26, 3.36, 27.52], [2.6, 4.93, 6.7], [1.18, 6.63, 7.47], [-1.69, 3.26, 8.39], [0.46, 5.02, 10.57], [-0.98, 1.68, 11.42], [-3.82, 3.35, 12.27], [2.65, 5.03, 14.3], [1.17, 6.71, 15.15], [-1.66, 3.35, 16.0], [0.49, 5.03, 18.04], [-0.98, 1.68, 18.89], [-3.82, 3.35, 19.74], [2.65, 5.03, 21.77], [1.2, 6.71, 22.67], [-1.63, 3.36, 23.47], [0.44, 5.01, 25.81], [-1.11, 1.68, 26.5], [-3.91, 3.43, 27.62], [-0.36, 7.55, 49.3], [0.19, 5.62, 48.19], [-8.41, 12.19, 48.53], [-0.28, 1.81, 47.64], [2.21, 5.36, 47.03], [-9.59, 13.07, 46.38], [1.01, 1.91, 45.61], [0.77, 6.33, 45.06], [-8.32, 13.14, 44.08], [-0.12, 2.64, 43.65], [2.49, 6.17, 42.98], [3.33, 4.04, 42.31], [1.43, 2.71, 41.84], [1.07, 7.15, 41.0], [-1.11, 5.83, 40.32], [0.13, 3.57, 39.72], [-1.8, 2.03, 38.78], [3.53, 4.95, 38.36], [1.82, 3.45, 37.69], [-10.27, 11.38, 37.01], [-0.67, 6.7, 36.54], [0.4, 4.43, 35.7], [-8.96, 11.49, 35.02], [-0.64, 0.83, 34.5], [1.83, 4.27, 33.5], [-10.11, 12.22, 33.05], [-0.27, 7.34, 32.48], [0.57, 5.22, 31.71], [-8.59, 12.22, 31.22], [-2.07, 7.94, 30.75], [1.53, 5.64, 29.6], [-9.64, 13.87, 29.49], [-11.86, 10.91, 49.3], [-11.31, 8.97, 48.19], [-6.97, 5.49, 48.53], [-7.47, 10.19, 47.64], [-9.29, 8.71, 47.03], [-8.15, 6.36, 46.38], [-6.17, 10.3, 45.61], [-10.73, 9.69, 45.06], [-6.88, 6.43, 44.08], [-7.3, 11.03, 43.65], [-9.01, 9.53, 42.98], [-8.17, 7.4, 42.31], [-5.76, 11.1, 41.84], [-10.43, 10.5, 41.0], [-8.3, 14.21, 40.32], [-7.06, 11.95, 39.72], [-8.99, 10.42, 38.78], [-7.97, 8.3, 38.36], [-5.36, 11.83, 37.69], [-4.52, 9.7, 37.01], [-12.17, 10.05, 36.54], [-6.78, 12.81, 35.7], [-3.21, 9.81, 35.02], [-7.75, 9.2, 34.38], [-9.68, 7.59, 33.46], [-4.32, 10.53, 33.02], [-11.8, 10.65, 32.54], [-10.99, 8.55, 31.68], [-2.77, 10.5, 31.18], [-0.68, 1.33, 30.92], [-10.05, 8.97, 29.59], [-8.59, 6.89, 29.69], [-6.11, 9.23, 49.3], [-5.56, 7.3, 48.19], [-1.23, 3.81, 48.53], [-1.72, 8.52, 47.64], [-3.54, 7.03, 47.03], [-2.41, 4.69, 46.38], [-0.42, 8.62, 45.61], [-4.98, 8.01, 45.06], [-1.13, 4.76, 44.08], [-1.55, 9.35, 43.65], [-3.26, 7.85, 42.98], [-2.42, 5.72, 42.31], [-4.32, 4.39, 41.84], [-4.68, 8.83, 41.0], [-6.86, 7.5, 40.32], [-5.62, 5.25, 39.72], [-3.24, 8.74, 38.78], [-2.22, 6.63, 38.36], [-3.93, 5.13, 37.69], [-3.09, 3.0, 37.01], [-6.42, 8.37, 36.54], [-5.34, 6.1, 35.7], [-1.78, 3.11, 35.02], [-2.03, 7.55, 34.46], [-3.92, 5.95, 33.51], [-2.89, 3.87, 33.04], [-5.97, 8.93, 32.35], [-5.1, 6.79, 31.62], [-1.34, 3.88, 31.23], [-7.91, 9.61, 30.85], [-3.94, 6.63, 29.6], [-1.56, 5.54, 29.11]], "largest_force_eV_per_A": 0.064}, "notes_on_the_results": {"warnings": ["The joined cell has rearranged, moving an atom of Ag in AgAlSe₂ by 1.3 Å, and another search could end elsewhere."]}, "run_times": ["structure search with the learned potential PET-MAD and D3 (186 atoms): 304 s on 16 vCPUs (AMD EPYC).", "r²SCAN+rVV10 potentials and edges of a bulk crystal in our DFT code, 2 runs (3 to 8 atoms): 6 to 14 s each on 16 vCPUs (AMD EPYC, Intel Xeon).", "HSE06 band edges of a bulk crystal in our DFT code, 2 runs (3 to 8 atoms): 9 to 12 s each on 16 vCPUs (AMD EPYC).", "r²SCAN+rVV10 relaxation of a slab in our DFT code, 5 runs (90 to 186 atoms): 101 to 2,368 s each on 16 vCPUs (AMD EPYC, Intel Xeon).", "r²SCAN+rVV10 single point of a slab in our DFT code, 5 runs (90 to 186 atoms): 104 to 690 s each on 16 vCPUs (AMD EPYC, Intel Xeon)."]}